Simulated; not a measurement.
{"formula": "La3Ni4Ga7", "space_group": "C2/m", "property": "plasma frequency and Fermi velocity", "method": {"name": "r²SCAN", "program": "The DFT code and BoltzTraP2 26.3.1", "known_error": "In our tests on 28 metals, its plasma frequencies missed the measured ones by 13% in the median and were mostly too high, most of all in the magnets Fe and FeSn, at 1.7 and 2.6 times the measured."}, "notes": ["BoltzTraP2 interpolated the bands from 4591 irreducible k-points. The sums over the Fermi surface are at 300 K, without spin–orbit coupling. The plasma frequency is Drude's, unscreened. All electrons are taken to have one mean free path λ, which isn't calculated. Correlations that make electrons heavier are left out."], "structure": {"cell": {"a": 15.829, "b": 4.242, "c": 9.092, "beta": 123.6}, "sites": [["La", "2a", 0, 0, 0], ["La", "4i", 0.3087, 0, 0.2878], ["Ni", "4i", 0.1115, 0, 0.8458], ["Ni", "4i", 0.3386, 0, 0.7057], ["Ga", "2c", 0, 0, 0.5], ["Ga", "4i", 0.1637, 0, 0.4299], ["Ga", "4i", 0.3368, 0, 0.9752], ["Ga", "4i", 0.4905, 0, 0.7076]], "relaxed_in": "r²SCAN", "starting_structure": "a guess, made by putting other elements into a known structure and scaling its cell"}, "values": {"plasma_frequency_eV": 3.02, "rms_fermi_velocity_1e5_m_per_s": 3.38, "resistivity_times_mean_free_path_1e-16_ohm_m2": 19.9, "lowest_plasma_frequency_eV": 2.23, "highest_plasma_frequency_eV": 3.54, "resistivity_times_mean_free_path_along_best_axis_1e-16_ohm_m2": 15.1, "resistivity_times_mean_free_path_along_worst_axis_1e-16_ohm_m2": 33.7}, "ground_state": {"method": "r²SCAN", "program": "dft", "energy_above_hull_meV_per_atom": 89, "magnetic_order": "none"}, "notes_on_the_results": {"notes": ["The plasma frequency is 3.54 eV along b, 3.14 at 4° from the normal to the bc plane and 2.23 at 4° from c, with a root mean square of 3.02. On their own k-mesh, these sums have 0.56 states per eV and atom at the Fermi level.", "The resistivity times λ is 15.1 × 10⁻¹⁶ Ω m² along b, 18.3 at 3° from the normal to the bc plane and 33.7 at 3° from c, with a harmonic mean of 19.9."]}, "run_times": {"this_property": ["r²SCAN single point with band energies, 13 runs (14 atoms, 189 k-points): from 13 s (bands at 85 k-points) to 2.7 min (bands at 320 k-points) on 16 vCPUs (Intel Xeon), summing to 19 min.", "BoltzTraP2, band interpolation and Boltzmann transport, 4 runs (14 atoms): from 3 s (8 bands, 85 irreducible k-points) to 12 s (9 bands, 1,661 irreducible k-points) on 4 vCPUs (AMD EPYC), summing to 24 s.", "BoltzTraP2, band interpolation and Boltzmann transport (14 atoms, 9 bands, 4,591 irreducible k-points): 45 s on 32 vCPUs (AMD EPYC).", "Together these used 5.5 vCPU-hours."]}}